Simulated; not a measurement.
{"formula": "Sc4RuPt3", "space_group": "I4/mmm", "property": "plasma frequency and Fermi velocity", "method": {"name": "r²SCAN", "program": "The DFT code and BoltzTraP2 26.3.1", "known_error": "In our tests on 28 metals, its plasma frequencies missed the measured ones by 13% in the median and were mostly too high, most of all in the magnets Fe and FeSn, at 1.7 and 2.6 times the measured."}, "notes": ["BoltzTraP2 interpolated the bands from 153 irreducible k-points. The sums over the Fermi surface are at 300 K, without spin–orbit coupling. The plasma frequency is Drude's, unscreened. All electrons are taken to have one mean free path λ, which isn't calculated. Correlations that make electrons heavier are left out."], "structure": {"cell": {"a": 4.536, "c": 13.444}, "sites": [["Sc", "8g", 0, 0.5, 0.1234], ["Ru", "2a", 0, 0, 0], ["Pt", "2b", 0, 0, 0.5], ["Pt", "4e", 0, 0, 0.2421]], "relaxed_in": "r²SCAN", "starting_structure": "a guess, made by putting other elements into another crystal's structure, and relaxing or resizing it with learned potentials"}, "values": {"plasma_frequency_eV": 5.11, "rms_fermi_velocity_1e5_m_per_s": 6.33, "resistivity_times_mean_free_path_1e-16_ohm_m2": 12.8, "lowest_plasma_frequency_eV": 4.54, "highest_plasma_frequency_eV": 6.09, "resistivity_times_mean_free_path_along_best_axis_1e-16_ohm_m2": 9.54, "resistivity_times_mean_free_path_along_worst_axis_1e-16_ohm_m2": 15.4}, "ground_state": {"method": "r²SCAN", "program": "dft", "energy_above_hull_meV_per_atom": 15, "magnetic_order": "none"}, "notes_on_the_results": {"notes": ["The plasma frequency is 4.54 eV in the ab plane and 6.09 along c, with a root mean square of 5.11. On their own k-mesh, these sums have 0.43 states per eV and atom at the Fermi level.", "The resistivity times λ is 15.4 × 10⁻¹⁶ Ω m² in the ab plane and 9.54 along c, with a harmonic mean of 12.8."]}, "run_times": {"this_property": ["r²SCAN single point with band energies, 2 runs (8 atoms, 288 k-points): 29 s (bands at 60 k-points) and 36 s (bands at 153 k-points) on 4 vCPUs (Intel Xeon).", "r²SCAN single point with band energies (8 atoms, 288 k-points, bands at 320 k-points): 9 s on 16 vCPUs (AMD EPYC).", "BoltzTraP2, band interpolation and Boltzmann transport, 2 runs (8 atoms, 7 bands): 8 s (60 irreducible k-points) and 8 s (153 irreducible k-points) on 4 vCPUs (AMD EPYC).", "Together these used 7.8 vCPU-minutes."]}}